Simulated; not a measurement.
{"subject": "Diffusion of B as an interstitial along the Σ5 (310)[001] symmetric tilt boundary of CuAl2 (θ phase)", "series": ["Interstitials diffusing along the Σ5 (310)[001] symmetric tilt boundary of CuAl2 (θ phase), in which the moving element changes", "Diffusion of B as an interstitial along grain boundaries of CuAl2 (θ phase), in which the boundary changes"], "method": "Plane-wave PAW r²SCAN, at a cutoff of 450 eV, with no spin–orbit coupling, zero-point energy, tunnelling or entropy. The periodic cell has 168 sites and one defect, 9.6 Å from its images. Its size is fixed, as are the atoms at its second boundary, 13.4 Å away. The perfect crystal's cell has 96 sites, and meshes that are about as dense. A learned potential proposed the defect's forms and the hops between them, some of several atoms at once, within about 4.5 Å of the boundary. An optimiser of ours then relaxed on r²SCAN's forces the forms that might be lowest, and the forms and saddles of the lowest routes, aiming at 0.03 eV/Å, on 4 k-points and with a Gaussian smearing of 0.25 eV. Those runs had no spin. Hops in which atoms pass from site to site in a ring round the cell, or that take an antisite about half its width from the rest of the defect, were left out. Each relaxed hop was traced from end to end, in steps that move no atom by more than about 1 Å, so a short one may have no points but its ends and its top. No frequencies were calculated. Each energy is a single point on 23 k-points, with a search for lower electronic states, extrapolated from a smearing of 0.15 eV. There the program solves a few k-points and interpolates to the rest, and the search's trials take a coarser mesh. The other methods are such single points on r²SCAN's deciding structures, on 23 k-points, scaled to their own volume of CuAl2: PBEsol (360 eV, lengths × 1.0011) and RPBE (360 eV, lengths × 1.0199). Lengths, charges and moments are r²SCAN's. A route is a chain of hops that carries B on without end, at least partly along the named direction, and its migration barrier is its highest point over that defect's lowest form. Each migration barrier counts from the lowest state in its own cell, so where the boundary binds the mover it can have a higher one than the crystal and still carry more.", "known_errors": "In random cases without a gap, a second search, twice as hard and on another potential, changed the easiest direction's value by 0.03 eV on average (2% of the mean value), and by over 0.1 eV in 4 of 32, and the other direction's by 0.02 eV on average (1% of the mean value), and by over 0.1 eV in 3 of 32. In tests, mostly of metals' grain boundaries, a new search in a cell of about twice the area changed the easiest direction's value by 0.15 eV on average (8% of the mean value), and by over 0.1 eV in 7 of 12, and the other direction's by 0.13 eV on average (6% of the mean value), and by over 0.1 eV in 3 of 11. One ordered boundary or interface at 0 K isn't a real one, which is more disordered and has many routes.", "lab_check": "Too few measurements could be compared to pass or fail our migration barriers in conducting compounds. The mean error of r²SCAN was 1.56 eV for 3 loosely measured activation energies of guests in films of TiN (205% of their size, with all of ours too high). Such measurements disagree widely, and a film may have open gaps between its grains.", "clean_boundary": {"method": "r²SCAN", "crystal": "θ phase", "sigma": 5, "disorientation_deg": 36.87, "energy_J_m2": 0.273, "excess_volume_A": 0.07, "work_of_separation_J_m2": 2.49, "roomiest_hole_radius_A": 1.96, "roomiest_hole_radius_in_the_bulk_A": 1.85, "repeat_in_coincidence_cells": 1, "found_by": "A search of 829 trials on interatomic potentials, ranked by the learned PET-MAD, varied the grains' slide, the boundary's number of atoms and its repeat, at the crystal's composition. r²SCAN relaxed the lowest candidates, and this is the lowest of those that ended soundly, or the simplest that ties with it."}, "doubts": ["Some of these results are doubtful; see the notes after them."], "in_the_perfect_crystal": [{"defect": "B as an interstitial", "searched": {"PET-MAD": {"starts": 27, "forms": 2, "paths": 27}, "r²SCAN": {"forms": 2, "paths": 2}}, "forms": [{"form": "A", "B": {"neighbours_A": {"Al": [2.01, 2.11, 2.11, 2.3, 2.38], "Cu": [2.34, 2.34]}, "next_atom_beyond_those_A": 3.34, "Voronoi_volume_A3": 10.2}, "over_the_lowest_form_eV": {"r²SCAN": 0.0}}, {"form": "B", "B": {"neighbours_A": {"Al": [2.07, 2.12, 2.13, 2.43, 2.44], "Cu": [2.44, 2.45, 2.45, 2.46]}, "next_atom_beyond_those_A": 3.75, "Voronoi_volume_A3": 9.9, "Bader_charge_e": -2.58}, "over_the_lowest_form_eV": {"r²SCAN": 0.23}}], "main_hops": [{"hop": 1, "between_forms": ["A", "A"], "atoms_that_move_A": [["B", 1.12]], "B_at_the_top": {"neighbours_A": {"Al": [2.02, 2.02, 2.19, 2.19], "Cu": [2.21]}, "next_atom_beyond_those_A": 2.67, "Voronoi_volume_A3": 10.4}, "top_over_its_two_ends_eV": {"r²SCAN": [0.13, 0.13]}, "top_over_the_lowest_form_eV": {"r²SCAN": 0.13}}, {"hop": 2, "between_forms": ["B", "A"], "atoms_that_move_A": [["B", 1.25]], "B_at_the_top": {"neighbours_A": {"Al": [2.11, 2.11, 2.13, 2.17], "Cu": [2.22, 2.23]}, "next_atom_beyond_those_A": 2.83, "Voronoi_volume_A3": 10.2, "Bader_charge_e": -2.46}, "top_over_its_two_ends_eV": {"r²SCAN": [0.05, 0.28]}, "top_over_the_lowest_form_eV": {"r²SCAN": 0.28}}], "lowest_route_in_any_direction": {"hops_in_a_repeat": 6, "repeat_A": 4.8, "highest_hop": 2, "migration_barrier_eV": {"r²SCAN": 0.28, "PBEsol": 0.27, "RPBE": 0.25}}}], "at_the_boundary": [{"defect": "B as an interstitial", "searched": {"PET-MAD": {"starts": 212, "forms": 59, "paths": 547}, "r²SCAN": {"forms": 16, "paths": 17, "further_tops_looked_at": 23}}, "forms": [{"form": "A", "B": {"height_A": 1.14, "neighbours_A": {"Al": [2.11, 2.12, 2.21, 2.24, 2.31, 2.59], "Cu": [2.21]}, "next_atom_beyond_those_A": 3.12, "Voronoi_volume_A3": 10.7}, "atoms_between_sites": ["Al", "B"], "over_the_lowest_form_eV": {"r²SCAN": 0.0}}, {"form": "B", "B": {"height_A": 1.15, "neighbours_A": {"Al": [2.11, 2.12, 2.22, 2.24, 2.32, 2.59], "Cu": [2.21]}, "next_atom_beyond_those_A": 3.1, "Voronoi_volume_A3": 10.7}, "atoms_between_sites": ["Al", "B"], "over_the_lowest_form_eV": {"r²SCAN": 0.01}}, {"form": "C", "B": {"height_A": 0.01, "neighbours_A": {"Al": [2.05, 2.09, 2.23, 2.31, 2.32, 2.48, 2.5]}, "next_atom_beyond_those_A": 3.29, "Voronoi_volume_A3": 10.8, "Bader_charge_e": -3.55}, "atoms_between_sites": ["Al", "B"], "host_atoms_well_off_their_sites": 1, "over_the_lowest_form_eV": {"r²SCAN": 0.03}}, {"form": "D", "B": {"height_A": 1.54, "neighbours_A": {"Al": [2.13, 2.16, 2.17, 2.46, 2.49], "Cu": [2.33, 2.35, 2.43, 2.46]}, "next_atom_beyond_those_A": 3.82, "Voronoi_volume_A3": 10.0, "Bader_charge_e": -2.47}, "over_the_lowest_form_eV": {"r²SCAN": 0.25}}, {"form": "E", "B": {"height_A": 2.54, "neighbours_A": {"Al": [2.02, 2.1, 2.12, 2.29, 2.4], "Cu": [2.32, 2.36]}, "next_atom_beyond_those_A": 3.33, "Voronoi_volume_A3": 10.3, "Bader_charge_e": -2.75}, "over_the_lowest_form_eV": {"r²SCAN": 0.31}}, {"form": "F", "B": {"height_A": 2.54, "neighbours_A": {"Al": [2.02, 2.1, 2.12, 2.29, 2.41], "Cu": [2.32, 2.35]}, "next_atom_beyond_those_A": 3.32, "Voronoi_volume_A3": 10.3, "Bader_charge_e": -2.75}, "over_the_lowest_form_eV": {"r²SCAN": 0.31}}, {"form": "G", "B": {"height_A": 0.28, "neighbours_A": {"Al": [2.07, 2.11, 2.24, 2.24], "Cu": [2.16, 2.17, 2.61, 2.62]}, "next_atom_beyond_those_A": 3.58, "Voronoi_volume_A3": 10.6, "Bader_charge_e": -2.36}, "atoms_between_sites": ["Al", "B"], "host_atoms_well_off_their_sites": 1, "over_the_lowest_form_eV": {"r²SCAN": 0.35}}, {"form": "H", "B": {"height_A": 2.22, "neighbours_A": {"Cu": [2.25, 2.27, 2.37], "Al": [2.3, 2.34, 2.35, 2.42, 2.51, 2.58]}, "next_atom_beyond_those_A": 3.01, "Voronoi_volume_A3": 10.7}, "antisites": ["B on Cu"], "atoms_between_sites": ["Al", "Cu"], "host_atoms_well_off_their_sites": 2, "over_the_lowest_form_eV": {"r²SCAN": 0.45}}, {"form": "I", "B": {"height_A": 0.0, "neighbours_A": {"Al": [2.04, 2.04, 2.13, 2.27, 2.29], "Cu": [2.39, 2.42]}, "next_atom_beyond_those_A": 3.69, "Voronoi_volume_A3": 10.4}, "over_the_lowest_form_eV": {"r²SCAN": 0.49}}, {"form": "J", "B": {"height_A": 2.18, "neighbours_A": {"Al": [2.13, 2.13, 2.16, 2.43, 2.45], "Cu": [2.4, 2.42, 2.43, 2.48]}, "next_atom_beyond_those_A": 3.78, "Voronoi_volume_A3": 10.0}, "over_the_lowest_form_eV": {"r²SCAN": 0.54}}, {"form": "K", "B": {"height_A": 0.05, "neighbours_A": {"Al": [2.07, 2.1, 2.18, 2.22], "Cu": [2.11, 2.15, 2.32, 2.44]}, "next_atom_beyond_those_A": 3.65, "Voronoi_volume_A3": 9.0}, "atoms_between_sites": ["Al", "B", "Cu"], "host_atoms_well_off_their_sites": 2, "over_the_lowest_form_eV": {"r²SCAN": 0.7}}, {"form": "L", "B": {"height_A": 1.34, "neighbours_A": {"Cu": [2.04, 2.04], "Al": [2.13, 2.36, 2.39, 2.4, 2.64]}, "next_atom_beyond_those_A": 3.1, "Voronoi_volume_A3": 11.5}, "atoms_between_sites": ["Al", "B", "Cu"], "host_atoms_well_off_their_sites": 1, "over_the_lowest_form_eV": {"r²SCAN": 1.13}}], "main_hops": [{"hop": 1, "between_forms": ["F", "D"], "atoms_that_move_A": [["B", 2.15]], "B_at_the_top": {"height_A": 2.37, "neighbours_A": {"Al": [2.03, 2.03, 2.16, 2.16], "Cu": [2.23]}, "next_atom_beyond_those_A": 2.81, "Voronoi_volume_A3": 11.0, "Bader_charge_e": -2.58}, "top_over_its_two_ends_eV": {"r²SCAN": [0.21, 0.28]}, "top_over_the_lowest_form_eV": {"r²SCAN": 0.53}}, {"hop": 2, "between_forms": ["E", "D"], "atoms_that_move_A": [["B", 2.17]], "B_at_the_top": {"height_A": 2.36, "neighbours_A": {"Al": [2.03, 2.04, 2.16, 2.17], "Cu": [2.23]}, "next_atom_beyond_those_A": 2.8, "Voronoi_volume_A3": 11.0, "Bader_charge_e": -2.58}, "top_over_its_two_ends_eV": {"r²SCAN": [0.22, 0.28]}, "top_over_the_lowest_form_eV": {"r²SCAN": 0.53}}, {"hop": 3, "between_forms": ["J", "E"], "atoms_that_move_A": [["B", 1.27]], "B_at_the_top": {"height_A": 2.27, "neighbours_A": {"Al": [2.11, 2.13, 2.17, 2.18], "Cu": [2.22, 2.22]}, "next_atom_beyond_those_A": 2.86, "Voronoi_volume_A3": 10.3, "Bader_charge_e": -2.43}, "top_over_its_two_ends_eV": {"r²SCAN": [0.07, 0.3]}, "top_over_the_lowest_form_eV": {"r²SCAN": 0.61}}, {"hop": 4, "between_forms": ["J", "F"], "atoms_that_move_A": [["B", 1.34]], "B_at_the_top": {"height_A": 2.28, "neighbours_A": {"Al": [2.11, 2.12, 2.16, 2.18], "Cu": [2.21, 2.22]}, "next_atom_beyond_those_A": 2.87, "Voronoi_volume_A3": 10.4, "Bader_charge_e": -2.42}, "top_over_its_two_ends_eV": {"r²SCAN": [0.07, 0.3]}, "top_over_the_lowest_form_eV": {"r²SCAN": 0.61}}, {"hop": 5, "between_forms": ["K", "L"], "atoms_that_move_A": [["B", 1.54], ["Cu", 0.83]], "B_at_the_top": {"height_A": 1.06, "neighbours_A": {"Cu": [2.01, 2.02], "Al": [2.12, 2.25, 2.27]}, "next_atom_beyond_those_A": 2.58, "Voronoi_volume_A3": 11.5}, "top_over_its_two_ends_eV": {"r²SCAN": [0.46, 0.03]}, "top_over_the_lowest_form_eV": {"r²SCAN": 1.16}}, {"hop": 6, "between_forms": ["K", "G"], "atoms_that_move_A": [["Cu", 2.35]], "Cu_at_the_top": {"height_A": 1.64, "neighbours_A": {"B": [2.04], "Al": [2.32, 2.36, 2.39, 2.62], "Cu": [2.37]}, "next_atom_beyond_those_A": 2.82, "Voronoi_volume_A3": 13.6}, "top_over_its_two_ends_eV": {"r²SCAN": [0.68, 1.03]}, "top_over_the_lowest_form_eV": {"r²SCAN": 1.38}}, {"hop": 7, "between_forms": ["J", "I"], "atoms_that_move_A": [["B", 2.77], ["Al", 1.13]], "B_at_the_top": {"height_A": 1.07, "neighbours_A": {"Cu": [2.09, 2.09], "Al": [2.16]}, "next_atom_beyond_those_A": 2.61, "Voronoi_volume_A3": 12.1}, "top_over_its_two_ends_eV": {"r²SCAN": [0.93, 0.98]}, "top_over_the_lowest_form_eV": {"r²SCAN": 1.47}}, {"hop": 8, "between_forms": ["H", "D"], "atoms_that_move_A": [["B", 2.51], ["Cu", 2.24], ["Al", 0.86]], "B_at_the_top": {"height_A": 2.14, "neighbours_A": {"Cu": [2.04, 2.14], "Al": [2.08, 2.15, 2.28, 2.39]}, "next_atom_beyond_those_A": 3.02, "Voronoi_volume_A3": 10.8, "Bader_charge_e": -2.17}, "top_over_its_two_ends_eV": {"r²SCAN": [1.07, 1.27]}, "top_over_the_lowest_form_eV": {"r²SCAN": 1.52}}], "lowest_route_along_[001]": {"hops_in_a_repeat": 4, "repeat_A": {"[001]": 4.8, "[1-30]": 0.0}, "highest_hop": 4, "migration_barrier_eV": {"r²SCAN": 0.61, "PBEsol": 0.62, "RPBE": 0.54}}, "lowest_route_along_[1-30]": {"hops_in_a_repeat": 10, "repeat_A": {"[001]": 2.4, "[1-30]": 9.49}, "highest_hop": 8, "migration_barrier_eV": {"r²SCAN": 1.52, "PBEsol": 1.44, "RPBE": 1.37}}}], "result": {"in the perfect crystal": {"migration_barrier_eV": {"r²SCAN": 0.28, "PBEsol": 0.27, "RPBE": 0.25}}, "along [001]": {"migration_barrier_eV": {"r²SCAN": 0.61, "PBEsol": 0.62, "RPBE": 0.54}}, "along [1-30]": {"migration_barrier_eV": {"r²SCAN": 1.52, "PBEsol": 1.44, "RPBE": 1.37}}, "segregation_energy_eV_negative_if_bound": {"r²SCAN": -0.32, "PBEsol": -0.35, "RPBE": -0.27}, "easiest_top_over_the_lowest_state_in_the_perfect_crystal_eV": {"r²SCAN": 0.29, "PBEsol": 0.27, "RPBE": 0.27}, "easiest_direction_less_the_perfect_crystal_eV": {"r²SCAN": 0.33, "PBEsol": 0.35, "RPBE": 0.28}, "agreement": "The methods agree on the sign. In r²SCAN, PBEsol and RPBE the migration barrier is higher along the boundary. They span 0.07 eV, or 20% of the largest.", "with_the_segregation_energy_counted": {"about": "That difference plus the segregation energy is the change in the activation energy of the flux that this defect carries, while it's dilute and in equilibrium with the perfect crystal. A strongly bound one soon fills its sites, and then gains less. Another defect may carry more.", "easiest_direction_less_the_perfect_crystal_eV": {"r²SCAN": 0.01, "PBEsol": 0.0, "RPBE": 0.02}, "agreement": "In r²SCAN, PBEsol and RPBE the difference is within 0.05 eV of zero."}, "log10_rates": {"about": "The common logarithm of (kT/h) exp(−E/kT), per second, with that migration barrier as E. The prefactor is assumed, and entropies and correlation are left out, so it may be off by a few powers of ten. It's for a defect that is already there.", "at_100_C": {"easiest direction": {"r²SCAN": 4.7, "PBEsol": 4.5, "RPBE": 5.6, "spread": 1.1}, "perfect crystal": {"r²SCAN": 9.1, "PBEsol": 9.2, "RPBE": 9.5, "spread": 0.4}}, "at_400_C": {"easiest direction": {"r²SCAN": 8.6, "PBEsol": 8.5, "RPBE": 9.1, "spread": 0.6}, "perfect crystal": {"r²SCAN": 11.1, "PBEsol": 11.1, "RPBE": 11.3, "spread": 0.2}}}}, "structures": {"of": "B as an interstitial, at the boundary, relaxed in r²SCAN", "cell_A": [[9.5995, 0.0, 0.0], [-2.3999, 9.4891, 0.0], [0.0, 0.0, 26.7024]], "boundary_at_z_A": 13.35, "symbols": "Al Al Al Al Cu Cu Al Al Cu Cu Cu Cu Al Al Al Al Al Al Cu Cu Al Al Cu Cu Cu Cu Al Al Al Al Al Al Cu Cu Al Al Al Al Cu Cu Al Al Al Al Cu Cu Al Al Al Al Cu Cu Al Al Al Al Cu Cu Al Al Al Al Al Al Cu Cu Al Al Cu Cu Al Al Al Al Cu Cu Al Al Al Al Cu Cu Al Al Al Al Cu Cu Al Al Al Al Cu Cu Al Al Al Al Al Al Al Al Cu Cu Al Al Al Al Cu Cu Al Al Al Al Cu Cu Al Al Al Al Cu Cu Al Al Al Al Cu Cu Al Al Al Al Al Al Cu Cu Al Al Cu Cu Al Al Al Al Cu Cu Al Al Al Al Cu Cu Al Al Al Al Cu Cu Al Al Al Al Cu Cu Al Al Al Al B", "lowest_form_A": [[4.8, 6.38, 0.0], [4.8, 3.39, 0.0], [2.4, 5.23, 0.0], [2.4, 8.3, 0.0], [1.2, 1.06, 0.0], [3.6, 1.06, 0.0], [4.8, 8.8, 1.51], [2.4, 2.55, 1.64], [5.97, 4.74, 1.99], [3.63, 4.74, 1.99], [3.63, 4.74, 24.72], [5.97, 4.74, 24.72], [2.4, 2.55, 25.06], [4.8, 8.8, 25.19], [9.6, 6.38, 0.0], [9.6, 3.39, 0.0], [7.2, 5.23, 0.0], [7.2, 8.3, 0.0], [6.0, 1.06, 0.0], [8.4, 1.06, 0.0], [9.6, 8.8, 1.51], [7.2, 2.55, 1.64], [10.77, 4.74, 1.99], [8.43, 4.74, 1.99], [8.43, 4.74, 24.72], [10.77, 4.74, 24.72], [7.2, 2.55, 25.06], [9.6, 8.8, 25.19], [4.8, 0.73, 2.24], [2.4, 6.95, 2.27], [4.8, 3.11, 3.52], [4.79, 6.3, 3.61], [5.99, 8.56, 3.78], [3.6, 8.56, 3.78], [2.39, 1.3, 4.07], [2.4, 4.49, 4.21], [2.38, 6.93, 5.37], [4.79, 0.6, 5.44], [1.19, 2.83, 5.72], [3.59, 2.82, 5.72], [4.79, 5.07, 6.0], [4.78, 8.27, 6.04], [2.37, 1.2, 7.28], [2.38, 4.41, 7.32], [3.57, 6.64, 7.59], [5.97, 6.64, 7.6], [2.36, 8.87, 7.84], [4.78, 2.55, 7.95], [4.73, 5.0, 9.12], [4.76, 8.15, 9.27], [3.55, 0.9, 9.51], [1.16, 0.93, 9.54], [2.28, 3.24, 9.69], [2.35, 6.39, 9.82], [4.58, 2.59, 10.88], [2.39, 8.77, 11.08], [3.52, 4.79, 11.4], [1.17, 4.79, 11.37], [4.79, 6.95, 11.74], [2.37, 0.73, 11.83], [2.41, 3.21, 13.34], [2.38, 6.17, 13.34], [4.91, 4.2, 13.34], [4.8, 1.28, 13.31], [5.98, 8.5, 13.34], [3.58, 8.5, 13.32], [2.4, 0.74, 14.87], [4.76, 6.98, 14.99], [1.23, 4.77, 15.3], [3.58, 4.76, 15.29], [2.36, 8.77, 15.61], [4.8, 2.56, 15.68], [2.4, 6.38, 16.87], [2.4, 3.22, 16.97], [1.2, 0.95, 17.16], [3.58, 0.94, 17.15], [4.79, 8.19, 17.45], [4.79, 5.01, 17.58], [4.8, 2.57, 18.75], [2.38, 8.89, 18.84], [5.99, 6.67, 19.12], [3.6, 6.66, 19.1], [2.4, 4.42, 19.36], [2.4, 1.21, 19.42], [4.8, 8.29, 20.67], [4.79, 5.08, 20.71], [3.6, 2.84, 20.97], [1.2, 2.84, 20.98], [4.8, 0.6, 21.25], [2.39, 6.94, 21.33], [2.4, 4.5, 22.49], [2.4, 1.31, 22.63], [3.61, 8.56, 22.92], [6.0, 8.56, 22.92], [4.8, 6.3, 23.09], [4.8, 3.12, 23.19], [2.4, 6.95, 24.43], [4.8, 0.73, 24.46], [9.6, 0.73, 2.24], [7.2, 6.95, 2.27], [9.59, 3.11, 3.51], [9.6, 6.3, 3.61], [10.79, 8.56, 3.78], [8.4, 8.56, 3.79], [7.2, 1.3, 4.08], [7.2, 4.49, 4.21], [7.18, 6.93, 5.37], [9.59, 0.59, 5.46], [5.99, 2.83, 5.74], [8.39, 2.83, 5.73], [9.57, 5.08, 5.99], [9.58, 8.28, 6.04], [7.18, 1.18, 7.27], [7.18, 4.39, 7.38], [8.36, 6.66, 7.6], [10.76, 6.65, 7.6], [7.16, 8.89, 7.88], [9.56, 2.55, 7.96], [9.56, 5.0, 9.11], [9.56, 8.18, 9.25], [8.35, 0.92, 9.55], [5.96, 0.87, 9.47], [7.16, 3.13, 9.83], [7.15, 6.4, 9.81], [9.59, 2.56, 11.06], [7.16, 8.79, 11.11], [8.35, 4.84, 11.33], [5.99, 4.76, 11.3], [9.6, 7.0, 11.72], [7.19, 0.81, 11.82], [7.24, 2.98, 14.04], [7.19, 6.14, 13.35], [9.52, 4.24, 13.34], [9.61, 1.23, 13.38], [10.79, 8.51, 13.35], [8.38, 8.48, 13.36], [7.18, 0.51, 15.01], [9.6, 6.98, 14.98], [6.01, 4.82, 15.4], [8.38, 4.81, 15.37], [7.21, 8.77, 15.62], [9.6, 2.58, 15.69], [7.19, 6.41, 16.9], [7.2, 3.2, 17.01], [5.99, 0.92, 17.21], [8.4, 0.93, 17.2], [9.59, 8.19, 17.43], [9.61, 5.01, 17.57], [9.6, 2.58, 18.75], [7.2, 8.9, 18.84], [10.79, 6.66, 19.09], [8.4, 6.67, 19.1], [7.2, 4.43, 19.38], [7.2, 1.2, 19.44], [9.6, 8.3, 20.65], [9.6, 5.08, 20.7], [8.4, 2.84, 20.98], [6.0, 2.84, 20.98], [9.6, 0.61, 21.25], [7.2, 6.94, 21.34], [7.2, 4.5, 22.49], [7.2, 1.31, 22.63], [8.41, 8.57, 22.92], [10.8, 8.56, 22.92], [9.6, 6.31, 23.09], [9.6, 3.12, 23.19], [7.2, 6.95, 24.43], [9.6, 0.73, 24.46], [-3.39, 2.76, 12.21]], "top_of_the_easiest_route_A": [[4.8, 6.38, 0.0], [4.8, 3.39, 0.0], [2.4, 5.23, 0.0], [2.4, 8.3, 0.0], [1.2, 1.06, 0.0], [3.6, 1.06, 0.0], [4.8, 8.8, 1.51], [2.4, 2.55, 1.64], [5.97, 4.74, 1.99], [3.63, 4.74, 1.99], [3.63, 4.74, 24.72], [5.97, 4.74, 24.72], [2.4, 2.55, 25.06], [4.8, 8.8, 25.19], [9.6, 6.38, 0.0], [9.6, 3.39, 0.0], [7.2, 5.23, 0.0], [7.2, 8.3, 0.0], [6.0, 1.06, 0.0], [8.4, 1.06, 0.0], [9.6, 8.8, 1.51], [7.2, 2.55, 1.64], [10.77, 4.74, 1.99], [8.43, 4.74, 1.99], [8.43, 4.74, 24.72], [10.77, 4.74, 24.72], [7.2, 2.55, 25.06], [9.6, 8.8, 25.19], [4.8, 0.72, 2.24], [2.4, 6.94, 2.27], [4.8, 3.1, 3.51], [4.79, 6.29, 3.62], [5.99, 8.55, 3.79], [3.6, 8.55, 3.79], [2.39, 1.3, 4.07], [2.4, 4.48, 4.21], [2.38, 6.92, 5.37], [4.79, 0.57, 5.47], [1.19, 2.81, 5.73], [3.59, 2.81, 5.73], [4.79, 5.04, 6.0], [4.78, 8.26, 6.04], [2.39, 1.18, 7.29], [2.38, 4.38, 7.34], [3.56, 6.61, 7.59], [5.98, 6.62, 7.61], [2.36, 8.87, 7.88], [4.78, 2.54, 7.96], [4.76, 4.97, 9.14], [4.7, 8.11, 9.14], [3.58, 0.92, 9.56], [1.2, 0.94, 9.54], [2.37, 3.18, 9.72], [2.32, 6.36, 9.83], [4.77, 2.55, 11.07], [2.34, 8.75, 11.09], [3.52, 4.71, 11.37], [1.18, 4.74, 11.37], [4.64, 6.83, 11.74], [2.41, 0.78, 11.85], [2.35, 3.15, 13.45], [2.36, 6.14, 13.36], [4.77, 4.24, 13.36], [4.74, 1.25, 13.38], [5.96, 8.52, 13.18], [3.57, 8.51, 13.34], [2.38, 0.7, 14.9], [4.79, 7.0, 14.94], [1.2, 4.81, 15.37], [3.55, 4.81, 15.34], [2.37, 8.8, 15.61], [4.77, 2.6, 15.65], [2.37, 6.42, 16.89], [2.37, 3.23, 16.98], [1.17, 0.97, 17.15], [3.56, 0.97, 17.15], [4.78, 8.22, 17.41], [4.77, 5.03, 17.58], [4.79, 2.59, 18.74], [2.38, 8.93, 18.82], [5.98, 6.7, 19.09], [3.58, 6.7, 19.09], [2.39, 4.45, 19.37], [2.38, 1.23, 19.41], [4.79, 8.32, 20.66], [4.79, 5.11, 20.7], [3.59, 2.86, 20.97], [1.2, 2.86, 20.97], [4.79, 0.62, 21.24], [2.39, 6.96, 21.33], [2.4, 4.52, 22.49], [2.4, 1.32, 22.62], [3.6, 8.58, 22.91], [5.99, 8.58, 22.92], [4.8, 6.31, 23.09], [4.8, 3.12, 23.18], [2.4, 6.95, 24.43], [4.8, 0.74, 24.46], [9.6, 0.72, 2.24], [7.2, 6.94, 2.27], [9.59, 3.11, 3.52], [9.59, 6.3, 3.62], [10.79, 8.56, 3.79], [8.4, 8.55, 3.79], [7.19, 1.3, 4.07], [7.19, 4.47, 4.22], [7.18, 6.92, 5.37], [9.59, 0.57, 5.46], [5.99, 2.8, 5.74], [8.39, 2.8, 5.75], [9.58, 5.04, 5.99], [9.58, 8.27, 6.04], [7.18, 1.16, 7.32], [7.18, 4.37, 7.35], [8.38, 6.61, 7.59], [10.76, 6.63, 7.6], [7.2, 8.87, 7.86], [9.57, 2.5, 7.98], [9.57, 4.94, 9.13], [9.58, 8.17, 9.24], [8.37, 0.8, 9.66], [5.98, 0.92, 9.56], [7.18, 3.17, 9.75], [7.21, 6.3, 9.78], [9.58, 2.55, 11.08], [7.5, 8.7, 11.08], [8.34, 4.75, 11.39], [5.99, 4.78, 11.37], [9.6, 6.94, 11.74], [7.14, 1.12, 11.96], [7.19, 3.22, 13.66], [7.17, 6.15, 13.35], [9.57, 4.33, 13.38], [9.62, 1.25, 13.38], [10.79, 8.48, 13.35], [8.38, 8.47, 13.38], [7.18, 0.7, 14.88], [9.59, 7.0, 15.01], [5.99, 4.83, 15.36], [8.35, 4.83, 15.38], [7.16, 8.81, 15.56], [9.57, 2.61, 15.65], [7.17, 6.44, 16.88], [7.17, 3.23, 16.98], [5.98, 0.96, 17.14], [8.37, 0.96, 17.13], [9.58, 8.23, 17.46], [9.57, 5.03, 17.6], [9.58, 2.59, 18.74], [7.17, 8.93, 18.82], [10.78, 6.7, 19.1], [8.38, 6.7, 19.1], [7.19, 4.45, 19.36], [7.18, 1.23, 19.4], [9.59, 8.32, 20.66], [9.59, 5.1, 20.7], [8.39, 2.85, 20.97], [5.99, 2.86, 20.97], [9.6, 0.62, 21.24], [7.18, 6.96, 21.33], [7.2, 4.52, 22.48], [7.19, 1.32, 22.62], [8.4, 8.58, 22.92], [10.79, 8.58, 22.92], [9.6, 6.32, 23.09], [9.6, 3.13, 23.18], [7.2, 6.95, 24.43], [9.6, 0.74, 24.46], [-4.26, 8.71, 11.07]]}, "notes_on_the_results": {"doubts": ["For B as an interstitial, at the boundary: its route along [1-30] passes a form with an atom on another element's site, and such routes weren't sought systematically.", "For B as an interstitial, at the boundary: its lowest form also has Al of the clean cell over 0.7 Å from any site, as when the guest pushes an atom aside or takes its place. Its routes don't pass that form, so its barriers assume equilibrium between the forms, and leaving it may take more."]}, "run_times": ["search for forms and paths on the learned potential PET-MAD (169 atoms): 10,957 s on 16 vCPUs (AMD EPYC).", "r²SCAN relaxations of forms, paths and saddles in the DFT code, 20 runs (169 atoms): 12 to 110 s each on one H100.", "force constants on the learned potential PET-MAD, from which DFT's optimiser starts, 14 runs (169 atoms): 56 to 176 s each on 8 vCPUs (AMD EPYC, Intel Xeon).", "search for forms and paths on the learned potential PET-MAD, 15 runs (97 to 169 atoms): 3 to 507 s each on 8 vCPUs (AMD EPYC, Intel Xeon).", "r²SCAN single point, with a search for lower electronic states, in the DFT code, 21 runs (168 to 169 atoms): 29 to 50 s each on one H100.", "PBEsol stresses of the perfect crystal, for its lattice, in the DFT code (6 atoms): 51 s on 16 vCPUs (AMD EPYC).", "PBEsol single point, with a search for lower electronic states, in the DFT code, 6 runs (168 to 169 atoms): 17 to 28 s each on one H100.", "PBEsol single point, with a search for lower electronic states, in the DFT code (169 atoms): 288 s on 16 vCPUs (Intel Xeon 6975P-C).", "RPBE stresses of the perfect crystal, for its lattice, in the DFT code (6 atoms): 49 s on 16 vCPUs (AMD EPYC).", "RPBE single point, with a search for lower electronic states, in the DFT code, 7 runs (168 to 169 atoms): 19 to 32 s each on one H100.", "r²SCAN relaxations of forms, paths and saddles in the DFT code, 4 runs (97 atoms): 131 to 252 s each on 8 vCPUs (AMD EPYC 9755).", "r²SCAN single point, with a search for lower electronic states, in the DFT code, 5 runs (96 to 97 atoms): 210 to 553 s each on 8 vCPUs (AMD EPYC, AMD EPYC 9755).", "PBEsol single point, with a search for lower electronic states, in the DFT code, 3 runs (96 to 97 atoms): 120 to 167 s each on 8 vCPUs (AMD EPYC, AMD EPYC 9755, Intel Xeon 6975P-C).", "RPBE single point, with a search for lower electronic states, in the DFT code, 3 runs (96 to 97 atoms): 129 to 157 s each on 8 vCPUs (AMD EPYC, AMD EPYC 9755)."]}